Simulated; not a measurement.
{"formula": "Sr5Cu3", "space_group": "I4/mcm", "property": "Bader charges", "method": {"name": "r²SCAN, with Bader's analysis of an all-electron density by linearised augmented plane waves (LAPW), on the structure that was relaxed by PAW", "program": "The DFT code, after a first analysis in the DFT code", "known_error": "LAPW is used since a first analysis by PAW showed a very flat density between the atoms. There a small change of the density can create, remove or multiply the electrons outside the atoms, and the DFT code warns that even a small error or strain can change an atom's charge by over 1 e. We give no figure for LAPW's own error, and these values are for one functional, one volume and one k-mesh, and for its default basis. A larger basis can still change or remove a faint maximum."}, "notes": ["Sites are numbered by element in the order of the structure's list, and are given only where an element's atoms differ by 0.05 e or more.", "A Bader charge is not an oxidation state: in a salt it's usually smaller, and in an alloy it also counts how the atoms share the space.", "Our own script averages the atoms' charges, and gives any maximum of the density on a bond between two like atoms of a non-metal or metalloid to those atoms.", "Electrons between the atoms, as in an electride, count as an atom's unless the density has a maximum there."], "structure": {"cell": {"a": 8.142, "c": 15.935}, "sites": [["Sr", "4c", 0, 0, 0], ["Sr", "16l", 0.1737, 0.6737, 0.1429], ["Cu", "4a", 0, 0, 0.25], ["Cu", "8h", 0.395, 0.895, 0]], "relaxed_in": "r²SCAN", "starting_structure": "a guess, made by putting other elements into a known structure and scaling its cell"}, "values": {"mean_charges_e": {"Sr": 1.09, "Cu": -1.77}, "charges_of_unlike_sites_e": {"Cu1": -2.18, "Cu2": -1.56}, "mean_basin_volumes_Å3": {"Sr": 26.3, "Cu": 43.0}, "electrons_outside_the_atoms_per_formula_unit": 0.16}, "ground_state": {"method": "r²SCAN", "program": "dft", "energy_above_hull_meV_per_atom": null, "magnetic_order": "none"}, "notes_on_the_results": {"notes": ["The density has maxima away from the nuclei, whose 0.16 electrons per formula unit belong to no atom.", "Those maxima are faint: on the way to a nearby nucleus the density falls by at most 0.92%. The charges of a formula unit's atoms add up to the electrons outside the atoms, and so depend on them too.", "No other run in this record confirms LAPW's figures."]}, "run_times": {"this_property": ["r²SCAN single point with Bader charges (16 atoms, 200 k-points): 21 s on 16 vCPUs (Intel Xeon).", "r²SCAN all-electron LAPW single point with Bader charges (16 atoms, 200 k-points): 6.4 min on 4 vCPUs (Intel Xeon).", "Together these used 31 vCPU-minutes."]}}